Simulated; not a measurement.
{"property": "energy of slip along a plane", "host": "HfB2", "host_structure": "AlB2-type", "slip": "slip by 1/3[2 -1 -1 0] on (0 1 -1 1)", "series": ["The slip by 1/3[2 -1 -1 0] on (0 1 -1 1) in AlB2-type crystals", "Slip in AlB2-type HfB2"], "definition": "It's the generalised stacking-fault energy: the excess over the perfect crystal, for each unit of area, as the crystal above a plane slips on that below. Its highest value is the unstable fault energy, and isn't a dislocation's Peierls barrier. On the straight path the atoms and the cell relax only along the normal. Its second half mirrors its first. On the free path they also relax sideways, at right angles to the vector. No atom relaxes along the vector, and the plane keeps its smallest cell, so a lower route may exist. This slip was chosen for its wide gap and short vector, and needn't be one that the crystal uses. Where the plane has unlike gaps between its layers of atoms, the curve is for one of them, which the structure shows.", "method": "r²SCAN, with plane waves and PAW, in a leaning periodic cell of 30 atoms with no vacuum, and one slip plane in its 21 Å. The learned potential PET-MAD mapped 121 shifts, up to 1.1 Å to either side of the straight path, in each of 2 gaps between atomic planes, and chose the gap. Its lowest route gave the free path's starts. The plane waves faded out smoothly about a cutoff of 330 eV, with Gaussian smearing of 0.2 eV, and energies are taken to zero width. It was relaxed on 11×7×2 (generalised) k-points, and its energy is on 18×12×2 (generalised). The DFT code's search for lower electronic states ran on each final structure, and included magnetic ones. PBEsol, RPBE and LDA repeated the highest points as single points on r²SCAN's structures, at 300, 300 and 300 eV. The structures were scaled by 0.995 for PBEsol, 1.008 for RPBE and 0.988 for LDA, which brings the pure host to that functional's own volume. There is no spin–orbit coupling, and no vibration or temperature. Neighbours are listed out to 2.21 Å, or to 1.22 times the nearest one's distance if that is more.", "known_errors": "The energy of slip hasn't been checked against measurements. Cells half as long again moved six curves' tops by 0.3% on average. A search on a wider grid, with about four times the points, found no lower unbroken path for any of 20 curves drawn at random.", "geometry_r2SCAN": {"vector_in_the_printed_cells_ang": [-3.136, 0.0, 0.0], "its_length_ang": 3.136, "gap_between_the_atomic_planes_ang": 1.427}, "straight_path": {"highest_energy_mJ_per_m2": {"r2SCAN": 4202, "PBEsol": 4377, "RPBE": 3870, "LDA": 4551}, "agreement": "The methods agree on the sign. They span 681, or 16% of their mean size.", "its_share_of_the_vector": 0.5, "steepest_slope_r2SCAN_GPa": 47.8, "curve_r2SCAN": {"share_of_the_vector": [0.083, 0.167, 0.25, 0.333, 0.417, 0.5], "energy_mJ_per_m2": [448, 1541, 2757, 3703, 4122, 4202], "restoring_stress_GPa": [32.53, 47.24, 42.93, 26.31, 7.51, 0.0], "expansion_along_the_normal_ang": [0.03, 0.11, 0.22, 0.38, 0.55, 0.61], "shortest_distance_across_the_plane_ang": ["B–B 1.86", "B–B 2.01", "B–B 2.24", "B–Hf 2.45", "B–Hf 2.53", "B–Hf 2.56"]}, "at_the_highest_point_r2SCAN": {"on_the_coarser_mesh_mJ_per_m2": 4210, "nearest_inequivalent_atoms": [{"element": "B", "height_ang": -3.85, "neighbours_ang": "2 B at 1.805, 1 B at 1.825", "bader_charge_e": -0.86}, {"element": "Hf", "height_ang": -3.52, "neighbours_ang": "1 B at 2.393, 8 B at 2.507, 3 B at 2.512", "bader_charge_e": 1.72}, {"element": "B", "height_ang": -3.15, "neighbours_ang": "1 B at 1.800, 2 B at 1.805", "bader_charge_e": -0.83}, {"element": "B", "height_ang": -1.74, "neighbours_ang": "2 B at 1.770, 1 B at 1.800", "bader_charge_e": -0.68}, {"element": "Hf", "height_ang": -1.29, "neighbours_ang": "3 B at 2.490, 3 B at 2.527, 1 B at 2.555, 2 B at 2.571, 1 B at 2.579", "bader_charge_e": 1.68}, {"element": "B", "height_ang": -1.14, "neighbours_ang": "2 B at 1.770", "bader_charge_e": -1.02}], "cell_ang": [[3.136, 0.0, 0.0], [1.568, 4.414, 0.0], [-1.568, 0.946, 22.019]], "atoms_ang": ["B 1.568 0.815 0.517", "Hf 3.136 2.743 0.873", "B 0.000 0.258 1.227", "B 1.568 3.558 2.660", "Hf 1.568 1.072 3.014", "B 3.136 3.001 3.369", "B 3.136 1.887 4.804", "Hf 1.568 3.815 5.148", "B 1.568 1.330 5.514", "B 3.136 4.630 6.959", "Hf 3.136 2.144 7.295", "B 1.568 4.073 7.658", "B 1.568 2.959 9.071", "Hf 1.568 0.473 9.525", "B 0.000 2.402 9.674", "B 1.568 1.288 11.948", "Hf 3.136 3.216 12.096", "B 0.000 0.731 12.550", "B 1.568 4.031 13.964", "Hf 1.568 1.545 14.326", "B 0.000 3.474 14.663", "B 0.000 2.360 16.108", "Hf 1.568 4.288 16.473", "B 1.568 1.803 16.818", "B 3.136 5.103 18.253", "Hf 0.000 2.617 18.608", "B 1.568 4.546 18.962", "B 1.568 3.432 20.395", "Hf 1.568 0.946 20.749", "B 0.000 2.875 21.105"]}}, "free_path": "It leapt 0.9 Å sideways between two points, past a ridge that wasn't calculated, so it gives no barrier.", "perfect_crystal_r2SCAN": {"space_group": "P6/mmm (191)", "unstrained_cell_to_which_the_indices_refer": {"a_ang": 3.136, "b_ang": 3.136, "c_ang": 3.48, "alpha": 90.0, "beta": 90.0, "gamma": 120.0}, "bulk_modulus_at_fixed_shape_and_sites_GPa": 258, "atoms": [{"element": "B", "neighbours_ang": "3 B at 1.811", "bader_charge_e": -0.85}, {"element": "Hf", "neighbours_ang": "12 B at 2.511", "bader_charge_e": 1.7}]}, "run_times": ["r²SCAN relaxation of the perfect crystal, in the DFT code (3 atoms): 18 s on 8 vCPUs (AMD EPYC).", "a search of paths of slip on the learned potential PET-MAD (18 atoms): 93 s on 16 vCPUs (AMD EPYC).", "r²SCAN single points of the perfect crystal, in the DFT code (30 atoms): 172 s on 8 vCPUs (AMD EPYC).", "r²SCAN relaxations and single points along a slip, in the DFT code, 19 runs (30 atoms): 191 to 932 s each on 16 vCPUs (AMD EPYC, AMD EPYC 9755, Intel Xeon).", "PBEsol search for the perfect crystal's volume, in the DFT code (3 atoms): 5 s on 8 vCPUs (AMD EPYC).", "PBEsol single points on r²SCAN's structures, in the DFT code (30 atoms): 373 s on 16 vCPUs (Intel Xeon).", "RPBE search for the perfect crystal's volume, in the DFT code (3 atoms): 5 s on 8 vCPUs (AMD EPYC).", "RPBE single points on r²SCAN's structures, in the DFT code (30 atoms): 243 s on 16 vCPUs (AMD EPYC).", "LDA search for the perfect crystal's volume, in the DFT code (3 atoms): 5 s on 8 vCPUs (AMD EPYC).", "LDA single points on r²SCAN's structures, in the DFT code (30 atoms): 787 s on 16 vCPUs (Intel Xeon)."]}